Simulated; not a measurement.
{"film": "amorphous In–Ga–Sn oxide (In:Ga:Sn = 4:1:1)", "defect": "an oxygen vacancy", "series": "Oxygen vacancies in amorphous In–Ga–Sn oxide (In:Ga:Sn = 4:1:1), from site to site", "method": "Plane-wave PAW DFT in our DFT code, at the one k-point (¼, ¼, ¼) and at the film's own fixed lattice. r²SCAN found the structures, with the middle of a smooth cutoff at 330 eV in the searches and then at 540 eV. HSE06, DD-PBE0 and HISS are single points at those structures, at 510 eV. DD-PBE0 has 1/ε∞ = 0.254 of exact exchange, by the film's calculated ε∞, and HISS is a double range-separated hybrid. An even number of electrons was relaxed without spin, and then tested for a lower magnetic state in r²SCAN, but in the hybrids only at saddles with a narrow gap. \"HSE06, relaxed\" is no single point, but has each structure converged again in HSE06. At each charge DFT relaxed starting structures about the site, and for a full shell that stayed there a learned potential proposed more. The lowest form at the site was taken, which needn't be the lowest in the cell. Where hops were searched, it then settled, step by step, into any lower minimum that it reaches with its electrons kept, either over less than 0.2 eV or, if that minimum is no hop away, by a way no higher than its lowest hop. Values are for the settled form unless they say otherwise. A vacancy lies at that O site of the perfect film which is left over when all O are matched to those by the least movement, so it can move while trapped electrons stay on some of the same metals. An ionised one often settles at another site, and its main level then includes that move. Annealing, which wasn't done, would let an ionised one find lower sites and the glass close up further about it, and so raise its levels. Where no other start held two electrons, some moved metals or an O by 1 to 3 Å to make room for them, and how fast such a form arises is unknown. A hop moves an O or H by over 1.5 Å to another site, or changes what an H is bonded to. It keeps any trapped electrons at every minimum and saddle on its way, and in r²SCAN has a barrier back of at least 0.15 eV. Its barrier is r²SCAN's highest saddle over the start, with no zero-point energy or correction for images. Where it has several, those within 0.1 eV of that one were tested too, and some lower ones, as where its prefactor is large. Its rate adds the waiting time over any of them that lengthens the wait by a quarter or more in some method. An untested one may still be the slowest. A rate is along that one way, and counts no time in any minimum but the start. A hop's end may fall further. A single hop may be undone, so these aren't the activation energies of diffusion. Climbing-image nudged elastic bands (NEBs) ran towards the likeliest neighbouring minima. A saddle was sought at each hump, and any that converged was relaxed down both sides, until saddles, or NEBs with no hump, joined the two ends, or a few rounds had run. The lowest hops found are given, with each sort of end in turn. Rates are from harmonic transition-state theory with quantum modes and no thermal expansion, times Skodje and Truhlar's tunnelling factor for a parabolic barrier. A prefactor is one saddle's rate divided by exp(−barrier/kT), so it includes the zero-point energy, which the barrier leaves out. Every method's rate has r²SCAN's prefactor, in which any other mode within 15 cm⁻¹ of zero counts as 15. The modes are the whole cell's, at the lower cutoff. Structures and charges are r²SCAN's. A metal counts as bonded to O and to H within 2.65 and 2.45 Å for In, 2.35 and 2.2 Å for Ga and 2.6 and 2.35 Å for Sn. A bond to O is broken or made if it passes that by 0.15 Å on both sides. Coordinates are in Å from the O, the vacant site, the H or the middle of two H.", "film's_making": "The film is modelled by 6 cubic and periodic cells of 155 atoms, with no surface and no hydrogen of their own. They're fully oxidised (In at +3, Ga at +3, Sn at +4), so no cation dopes them, and they have no carriers. A learned potential cooled each from a melt, at 30 K/ps from 1,900 to 700 K, at no pressure. Its cations began mixed at random, and cells so small can't show whether they would separate. r²SCAN relaxed the cells to zero pressure, though a cube keeps a shear stress, mostly of 1 to 2 GPa, and aged them: it put a vacancy (neutral, and +2) or a proton at each O, or a hydride beside each metal atom, relaxed, undid that and relaxed again, and kept forms that were over 0.04 eV lower with no O–O or metal–metal bond. A wider search can still find lower ones. A sputtered or ALD film isn't made so, and its structure may differ.", "known_errors": "A random sample of defects was repeated, across some tens of amorphous oxides of In or Sn with various other cations. At the same structures, 55 r²SCAN barriers differed in VASP by 0.04 eV (root mean square; 5% of their mean). Against the RPA at the same structures, 227 barriers differed by 14% of their mean in r²SCAN, 8% in HSE06, 7% in DD-PBE0 and 18% in HISS (root mean squares). On average r²SCAN's were 7% lower, and HISS's 7% higher. The following tests are of the same methods in amorphous In–Ga–Zn oxides, and not in this film. At 34 sites r²SCAN's search was repeated with twice the effort and another seed. Of their 50 lowest barriers, 37 stayed within 0.05 eV. The rest moved by a median of 24%, and three several-fold, mostly as the defect began in another form. At the full cutoff and with opposite finite differences, 12 hops' r²SCAN prefactors moved by 0.08 of a decade (root mean square; 20%), but the harmonic approximation itself wasn't tested. Converged again in cells eight times as large, in r²SCAN at the lower cutoff, 61 barriers moved by 0.10 eV (root mean square; 12% of their mean), and most where the defect rearranges the film widely. Nine more had saddles whose filled level lay over r²SCAN's conduction edge or within 0.3 eV of it, and at least four of those ionised. Even with their electrons kept at the defect, the nine fell by 25% on average (17% in HSE06 at those structures), and two by over 75%. ", "lab_check": "Nothing that this method gives for defects in this film has been checked against measurements. Against six measured amorphous oxides with Sn or Mg, HSE06's gaps were on average 31% too narrow, and HISS's and DD-PBE0's 12 and 15% off (root mean squares). What follows is of the same method in oxides of In, Ga and Zn alone. We found no measured barrier or rate that is known to be this defect's, so these values are unchecked. Models of films' anneals and transistors' drift that were built on like calculations have missed their tests against measurements.", "cell": {"atoms": "In40 Ga10 Sn10 O95", "side_Å": 12.74, "film's_density_g/cm³": 6.61}, "site": "cell 2, site 61 (GaSn2), an O that was chosen at random, apart from its cell's others", "charges": [{"charge": "+2", "start": {"vacant_O_site_in_the_perfect_film,_which_isn't_the_chosen_one": {"its_metals_(and_how_many_O_each_has)": "In at 2.06 Å (6 O), In at 2.07 Å (5 O), In at 2.15 Å (5 O)", "Bader_charge_e": -1.29, "electron's_potential_energy_over_the_mean_at_O_eV": 0.63}}, "search": "30 relaxations at neighbouring places, 63 NEBs and 66 saddles", "hops": [{"hop": "the vacancy moves", "saddles_on_the_way": 3, "at_the_highest": "a rearrangement on the way", "film's_change": {"furthest_move": "O by 2.79 Å", "move_over_0.5_Å": "7 O, 1 In and 1 Ga", "bonds_broken": "6 In–O and 1 Ga–O", "bonds_made": "4 In–O and 1 Ga–O"}, "saddle": {"its_unstable_mode_moves_most": "O", "moving_O's_metals": "In at 2.19 Å (6 O), In at 2.33 Å (6 O), In at 2.37 Å (5 O)", "atoms_within_3.5_Å_of_the_moving_O_xyz": "O 0.00 0.00 0.00; In 1.64 1.30 -0.63; In -0.46 -2.17 0.70; In -2.29 0.36 0.48; In -0.88 0.51 -2.52; O -0.20 -1.07 2.53; O 1.24 0.04 -2.57; In 1.46 0.10 2.45; O -2.02 1.65 -1.16; O -2.35 -1.62 -0.15; O 2.99 -0.33 -0.36; O 1.58 -2.80 0.22; O 0.45 2.87 -1.43; In 2.18 -1.76 -1.67; O -2.07 1.54 2.08; Ga -1.13 3.17 -0.45", "imaginary_wavenumber_cm⁻¹": 110}, "end": {"metals_about_the_emptied_site": "In4"}, "end_over_the_start_eV": {"r²SCAN": 1.11, "HSE06": 1.23, "DD-PBE0": 1.25, "HISS": 1.55, "HSE06, relaxed": 1.19}, "barrier_eV": {"r²SCAN": 1.42, "HSE06": 1.61, "DD-PBE0": 1.62, "HISS": 1.99, "HSE06, relaxed": 1.58}, "barrier's_range_across_methods": {"eV": 0.57, "percent_of_their_mean": 35}, "zero-point_change_eV": -0.09, "rates": {"100 °C": {"prefactor_THz": 1400.0, "log10_of_the_rate_per_second": {"r²SCAN": -4.1, "HSE06": -6.6, "DD-PBE0": -6.8, "HISS": -11.8, "HSE06, relaxed": -6.2}, "range_in_decades": 7.7}, "250 °C": {"prefactor_THz": 970.0, "log10_of_the_rate_per_second": {"r²SCAN": 1.3, "HSE06": -0.5, "DD-PBE0": -0.7, "HISS": -4.2, "HSE06, relaxed": -0.2}, "range_in_decades": 5.5}, "400 °C": {"prefactor_THz": 840.0, "log10_of_the_rate_per_second": {"r²SCAN": 4.3, "HSE06": 2.9, "DD-PBE0": 2.8, "HISS": 0.0, "HSE06, relaxed": 3.1}, "range_in_decades": 4.3}}}, {"hop": "the vacancy moves", "saddles_on_the_way": 2, "at_the_highest": "a rearrangement on the way", "film's_change": {"furthest_move": "O by 1.97 Å", "move_over_0.5_Å": "4 O, 2 In and 1 Ga", "bonds_broken": "4 In–O and 1 Ga–O", "bonds_made": "5 In–O and 1 Ga–O"}, "saddle": {"its_unstable_mode_moves_most": "Ga", "moving_O's_metals": "In at 2.08 Å (5 O), In at 2.12 Å (7 O), In at 2.20 Å (6 O), In at 2.54 Å (6 O)", "atoms_within_3.5_Å_of_the_moving_O_xyz": "O 0.00 0.00 0.00; In 1.69 -1.20 0.05; In -2.00 -0.31 -0.66; In -0.26 2.18 0.15; In -0.97 -0.27 2.33; O -1.90 1.21 1.18; O 0.47 -2.47 1.43; O 1.56 2.23 1.20; O -1.45 0.74 -2.50; O -2.30 -1.55 1.22; O 1.06 -0.14 2.88; O 2.68 -0.02 -1.60; In 0.86 1.14 -2.82; O 0.91 2.69 -1.57; O -1.58 -2.13 -1.90; O 1.65 -2.66 -1.46", "imaginary_wavenumber_cm⁻¹": 30}, "end": {"metals_about_the_emptied_site": "In2Ga"}, "end_over_the_start_eV": {"r²SCAN": 1.05, "HSE06": 1.09, "DD-PBE0": 1.09, "HISS": 1.18, "HSE06, relaxed": 1.07}, "barrier_eV": {"r²SCAN": 1.53, "HSE06": 1.74, "DD-PBE0": 1.75, "HISS": 2.04, "HSE06, relaxed": 1.73}, "barrier's_range_across_methods": {"eV": 0.5, "percent_of_their_mean": 29}, "zero-point_change_eV": -0.07, "rates": {"100 °C": {"prefactor_THz": 240.0, "log10_of_the_rate_per_second": {"r²SCAN": -6.3, "HSE06": -9.2, "DD-PBE0": -9.3, "HISS": -13.1, "HSE06, relaxed": -8.9}, "range_in_decades": 6.8}, "250 °C": {"prefactor_THz": 190.0, "log10_of_the_rate_per_second": {"r²SCAN": -0.5, "HSE06": -2.5, "DD-PBE0": -2.6, "HISS": -5.3, "HSE06, relaxed": -2.4}, "range_in_decades": 4.8}, "400 °C": {"prefactor_THz": 170.0, "log10_of_the_rate_per_second": {"r²SCAN": 2.7, "HSE06": 1.2, "DD-PBE0": 1.1, "HISS": -1.0, "HSE06, relaxed": 1.3}, "range_in_decades": 3.8}}}, {"hop": "the vacancy moves", "saddles_on_the_way": 1, "film's_change": {"furthest_move": "O by 2.34 Å", "move_over_0.5_Å": "5 O and 1 In", "bonds_broken": "1 In–O and 1 Sn–O", "bonds_made": "4 In–O"}, "saddle": {"its_unstable_mode_moves_most": "O", "moving_O's_metals": "In at 2.01 Å (5 O), In at 2.01 Å (5 O), In at 2.28 Å (6 O)", "atoms_within_3.5_Å_of_the_moving_O_xyz": "O 0.00 0.00 0.00; In 0.44 -1.96 -0.05; In -1.79 0.70 0.60; In 0.80 0.13 -2.13; O 2.46 -0.49 -0.34; O -1.57 1.96 -1.11; O 0.79 -1.93 -2.14; O 1.75 2.02 -1.38; O 1.72 1.88 1.63; O -1.27 -3.03 0.16; O -2.34 -0.68 2.24; O -3.31 -0.35 -0.32; Sn 3.04 1.38 0.19; Sn 1.31 0.52 3.04; In 0.01 3.28 -1.20", "imaginary_wavenumber_cm⁻¹": 59}, "end": {"metals_about_the_emptied_site": "In2Sn"}, "end_over_the_start_eV": {"r²SCAN": 1.48, "HSE06": 1.58, "DD-PBE0": 1.59, "HISS": 1.78}, "barrier_eV": {"r²SCAN": 1.73, "HSE06": 1.78, "DD-PBE0": 1.79, "HISS": 1.96, "HSE06, relaxed": 1.75}, "barrier's_range_across_methods": {"eV": 0.22, "percent_of_their_mean": 12}, "zero-point_change_eV": -0.03, "rates": {"100 °C": {"prefactor_THz": 25.0, "log10_of_the_rate_per_second": {"r²SCAN": -10.0, "HSE06": -10.7, "DD-PBE0": -10.8, "HISS": -13.0, "HSE06, relaxed": -10.2}, "range_in_decades": 3.0}, "250 °C": {"prefactor_THz": 22.0, "log10_of_the_rate_per_second": {"r²SCAN": -3.4, "HSE06": -3.8, "DD-PBE0": -3.9, "HISS": -5.5, "HSE06, relaxed": -3.5}, "range_in_decades": 2.2}, "400 °C": {"prefactor_THz": 21.0, "log10_of_the_rate_per_second": {"r²SCAN": 0.3, "HSE06": 0.0, "DD-PBE0": -0.1, "HISS": -1.3, "HSE06, relaxed": 0.3}, "range_in_decades": 1.7}}, "notes": ["At the end, relaxing in HSE06 led to another structure, with a move of 0.6 Å, so that has no value."]}]}, {"charge": "0", "start": {"vacant_O_site_in_the_perfect_film": {"its_metals_(and_how_many_O_each_has)": "Ga at 1.91 Å (5 O), Sn at 2.02 Å (6 O), Sn at 2.06 Å (6 O)", "Bader_charge_e": -1.32, "electron's_potential_energy_over_the_mean_at_O_eV": -0.33}, "trapped_electrons": {"of_the_highest_filled_level": "Sn with 4 O has 22% (and gains 0.92 e), Ga with 4 O has 10% (and gains 0.23 e)", "closest_of_those_metals": "Sn–Ga at 2.77 Å, against 3.04 in the perfect film"}}, "search": "14 relaxations at neighbouring places, 18 NEBs and 19 saddles", "ionising": "It can give electrons to the conduction band. In r²SCAN the lowest such way found has its top 0.09 eV over the start. That is only an upper bound, and has no rate, since the band lies well over its true edge at this k-point.", "hops": "None with a converged saddle and its electrons trapped all the way was found within about 3.5 eV, which doesn't show that there is none.", "notes": ["The search went on past any minimum in which its electrons stayed on the same two metals, or in the same lone pair of a Sn, Sb or Ge, and counted that as its own site."]}], "note_on_the_runs": "A run of rough relaxations has up to four, with the time of all and the steps of the longest.", "run_times": ["rough r²SCAN relaxations of a search, in our DFT code, 18 runs (154 atoms): 77 to 1,288 s each on 4 vCPUs (AMD EPYC, Intel Xeon).", "rough r²SCAN bands, with their saddles and descents, in our DFT code, 81 runs (154 atoms): 229 to 11,145 s each on 4 vCPUs (AMD EPYC, Intel Xeon).", "r²SCAN saddle search and single point, in our DFT code, 4 runs (154 atoms): 257 to 424 s each on 8 vCPUs (AMD EPYC, Intel Xeon).", "single points in HSE06, DD-PBE0, HISS, with the search for lower states, in our DFT code, 6 runs (154 atoms): 39 to 55 s each on one H100.", "HSE06 saddle search and single point, in our DFT code, 3 runs (154 atoms): 30 to 89 s each on one H100.", "r²SCAN relaxation and single point, in our DFT code, 3 runs (154 atoms): 217 to 575 s each on 8 vCPUs (AMD EPYC, Intel Xeon).", "HSE06 relaxation and single point, in our DFT code, 3 runs (154 atoms): 21 to 27 s each on one H100.", "the whole cell's rough r²SCAN force constants, by finite differences, in our DFT code, 4 runs (154 atoms): 164 to 200 s each on one H100."]}